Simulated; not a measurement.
{"series": "Selective deposition: HfCpCl₃ [trichloro(cyclopentadienyl)hafnium] on a layer of aniline on each surface", "what_changes": "the surface", "about": "These values are gathered from the members' own records, and the series may have further members that aren't given here. A pair of members is compared in the methods that have both. The methods disagree on it if two put it in opposite orders, each by more than any stated margin, and it's otherwise too close to tell if one is within that margin. Signs are counted likewise. A percentage is null where the mean size is within the margin. Agreement between methods doesn't show that they're right.", "quantities": [{"quantity": "the whole precursor's adsorption energy on the full layer, in eV", "methods_and_checks": ["Plane-wave PAW DFT on slabs in the DFT code. Learned potentials proposed the structures, r²SCAN+rVV10 converged them, and any other method is a single point on those. Energies have no zero-point terms. Each member has the fastest of its searched reactions, by transition-state theory at 250 °C and 10 Pa, so the sort can change along the series. A product can fall back until its by-product leaves, or until a further step uses it up, which is assumed to take a second. An H atom that splits off an arriving molecule on a metal is assumed not to return. The layer is one packing in a small periodic cell, on an ideal slab, and a missing molecule repeats in every cell. A real layer has a range of gaps, and boundaries and dirt, and can spread aside to make room. A co-reactant can also change it, as by hydrolysing a silane's remaining ligands. So these numbers don't say whether a real film grows. No barrier in a layer has been checked against a measurement. Forty cases on layers were searched again, from another seed and with twice the effort. In r²SCAN+rVV10, 76 bound states moved by 0.06 eV on average (5% of the binding), and three were lower by 0.2 to 0.9 eV. 126 reactions' tops moved by 0.15 eV (13% of their mean distance from the gas's level): 12 were lower by 0.2 to 1.3 eV, and 14 higher by 0.2 to 1.0. So the fastest rate at 250 °C moved over a hundredfold on 17 of 75 faces. Both searches share their potentials and their rules for sites, and can miss the same path. These are calculated steps on ideal slabs, and no forecast of whether or where a film grows, even where the methods agree. A rule that we built on such steps called 22 of 50 published cases of selective deposition rightly (44%), where always saying “no selectivity” gets 25."], "members": [{"member": "amorphous HfO₂ with 6.7 OH per nm²", "r²SCAN+rVV10": -0.59, "rev-vdW-DF2": -0.54, "optB88-vdW": -0.75, "HSE06-D3(BJ)": -0.71, "ωB97M-V": -0.69}, {"member": "bare Ru(0001)", "r²SCAN+rVV10": -2.57, "rev-vdW-DF2": -2.15, "optB88-vdW": -2.17}, {"member": "bare W(110)", "r²SCAN+rVV10": -0.77, "rev-vdW-DF2": -0.66, "optB88-vdW": -0.86}]}, {"quantity": "the energy of the fastest reaction's top on the full layer, from the reactants, in eV", "methods_and_checks": ["Plane-wave PAW DFT on slabs in the DFT code. Learned potentials proposed the structures, r²SCAN+rVV10 converged them, and any other method is a single point on those. Energies have no zero-point terms. Each member has the fastest of its searched reactions, by transition-state theory at 250 °C and 10 Pa, so the sort can change along the series. A product can fall back until its by-product leaves, or until a further step uses it up, which is assumed to take a second. An H atom that splits off an arriving molecule on a metal is assumed not to return. The layer is one packing in a small periodic cell, on an ideal slab, and a missing molecule repeats in every cell. A real layer has a range of gaps, and boundaries and dirt, and can spread aside to make room. A co-reactant can also change it, as by hydrolysing a silane's remaining ligands. So these numbers don't say whether a real film grows. No barrier in a layer has been checked against a measurement. Forty cases on layers were searched again, from another seed and with twice the effort. In r²SCAN+rVV10, 76 bound states moved by 0.06 eV on average (5% of the binding), and three were lower by 0.2 to 0.9 eV. 126 reactions' tops moved by 0.15 eV (13% of their mean distance from the gas's level): 12 were lower by 0.2 to 1.3 eV, and 14 higher by 0.2 to 1.0. So the fastest rate at 250 °C moved over a hundredfold on 17 of 75 faces. Both searches share their potentials and their rules for sites, and can miss the same path. These are calculated steps on ideal slabs, and no forecast of whether or where a film grows, even where the methods agree. A rule that we built on such steps called 22 of 50 published cases of selective deposition rightly (44%), where always saying “no selectivity” gets 25."], "members": [{"member": "amorphous HfO₂ with 6.7 OH per nm²", "note": "[C₆H₆N]* + HfCpCl₃ → Cl* + [C₆H₆N]Hf(C₅H₅)Cl₂, where the inhibitor's group is in square brackets. Somewhere on its path other bonds changed too, or an inhibitor was pushed up.", "r²SCAN+rVV10": 0.75, "rev-vdW-DF2": 0.88, "optB88-vdW": 0.57, "HSE06-D3(BJ)": 0.68, "ωB97M-V": 0.43}, {"member": "bare Ru(0001)", "note": "HfCpCl₃ → C₅H₄Cl₃Hf* + H*, by C–H scission.", "r²SCAN+rVV10": -1.44, "rev-vdW-DF2": -1.02, "optB88-vdW": -0.91}, {"member": "bare W(110)", "note": "[C₆H₆N]* + HfCpCl₃ → Cl* + [C₆H₆N]Hf(C₅H₅)Cl₂*, where the inhibitor's group is in square brackets.", "r²SCAN+rVV10": -0.58, "rev-vdW-DF2": -0.3, "optB88-vdW": -0.41}]}, {"quantity": "the whole precursor's adsorption energy on the layer with one molecule missing, in eV", "methods_and_checks": ["Plane-wave PAW DFT on slabs in the DFT code. Learned potentials proposed the structures, r²SCAN+rVV10 converged them, and any other method is a single point on those. Energies have no zero-point terms. Each member has the fastest of its searched reactions, by transition-state theory at 250 °C and 10 Pa, so the sort can change along the series. A product can fall back until its by-product leaves, or until a further step uses it up, which is assumed to take a second. An H atom that splits off an arriving molecule on a metal is assumed not to return. The layer is one packing in a small periodic cell, on an ideal slab, and a missing molecule repeats in every cell. A real layer has a range of gaps, and boundaries and dirt, and can spread aside to make room. A co-reactant can also change it, as by hydrolysing a silane's remaining ligands. So these numbers don't say whether a real film grows. No barrier in a layer has been checked against a measurement. Forty cases on layers were searched again, from another seed and with twice the effort. In r²SCAN+rVV10, 76 bound states moved by 0.06 eV on average (5% of the binding), and three were lower by 0.2 to 0.9 eV. 126 reactions' tops moved by 0.15 eV (13% of their mean distance from the gas's level): 12 were lower by 0.2 to 1.3 eV, and 14 higher by 0.2 to 1.0. So the fastest rate at 250 °C moved over a hundredfold on 17 of 75 faces. Both searches share their potentials and their rules for sites, and can miss the same path. These are calculated steps on ideal slabs, and no forecast of whether or where a film grows, even where the methods agree. A rule that we built on such steps called 22 of 50 published cases of selective deposition rightly (44%), where always saying “no selectivity” gets 25."], "members": [{"member": "amorphous HfO₂ with 6.7 OH per nm²", "r²SCAN+rVV10": -0.79, "rev-vdW-DF2": -0.64, "optB88-vdW": -0.95, "HSE06-D3(BJ)": -0.93, "ωB97M-V": -0.95}, {"member": "bare Ru(0001)", "r²SCAN+rVV10": -2.68, "rev-vdW-DF2": -2.19, "optB88-vdW": -2.17}, {"member": "bare W(110)", "r²SCAN+rVV10": -1.86, "rev-vdW-DF2": -1.53, "optB88-vdW": -1.52}]}, {"quantity": "the energy of the fastest reaction's top on the layer with one molecule missing, from the reactants, in eV", "methods_and_checks": ["Plane-wave PAW DFT on slabs in the DFT code. Learned potentials proposed the structures, r²SCAN+rVV10 converged them, and any other method is a single point on those. Energies have no zero-point terms. Each member has the fastest of its searched reactions, by transition-state theory at 250 °C and 10 Pa, so the sort can change along the series. A product can fall back until its by-product leaves, or until a further step uses it up, which is assumed to take a second. An H atom that splits off an arriving molecule on a metal is assumed not to return. The layer is one packing in a small periodic cell, on an ideal slab, and a missing molecule repeats in every cell. A real layer has a range of gaps, and boundaries and dirt, and can spread aside to make room. A co-reactant can also change it, as by hydrolysing a silane's remaining ligands. So these numbers don't say whether a real film grows. No barrier in a layer has been checked against a measurement. Forty cases on layers were searched again, from another seed and with twice the effort. In r²SCAN+rVV10, 76 bound states moved by 0.06 eV on average (5% of the binding), and three were lower by 0.2 to 0.9 eV. 126 reactions' tops moved by 0.15 eV (13% of their mean distance from the gas's level): 12 were lower by 0.2 to 1.3 eV, and 14 higher by 0.2 to 1.0. So the fastest rate at 250 °C moved over a hundredfold on 17 of 75 faces. Both searches share their potentials and their rules for sites, and can miss the same path. These are calculated steps on ideal slabs, and no forecast of whether or where a film grows, even where the methods agree. A rule that we built on such steps called 22 of 50 published cases of selective deposition rightly (44%), where always saying “no selectivity” gets 25."], "members": [{"member": "amorphous HfO₂ with 6.7 OH per nm²", "note": "[C₆H₆N]* + HfCpCl₃ → Cl* + [C₆H₆N]Hf(C₅H₅)Cl₂, where the inhibitor's group is in square brackets. Its top is a constrained structure, and no saddle.", "r²SCAN+rVV10": 0.13, "rev-vdW-DF2": 0.31, "optB88-vdW": -0.02, "HSE06-D3(BJ)": 0.05, "ωB97M-V": -0.13}, {"member": "bare Ru(0001)", "note": "HfCpCl₃ → Hf(C₅H₅)Cl₂* + Cl*.", "r²SCAN+rVV10": -2.73, "rev-vdW-DF2": -2.24, "optB88-vdW": -2.27}, {"member": "bare W(110)", "note": "No further reaction was searched, since in the learned potential the precursor reacts freely with the face itself. The products of scission of its Hf–Cl bond didn't keep their bonds as DFT relaxed them."}]}]}